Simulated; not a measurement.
{"reaction": "AlH(CH3)2 + AlH3 → AlH2(CH3) + AlH2(CH3)", "what": "Exchange of ligands in the gas: CH3 on Al changes places with H on the Al of AlH3.", "about": "One reaction of two uncharged molecules in the gas. The first is a precursor for atomic layer or chemical vapour deposition, a fragment of one or the product of its earlier exchanges, and the other a co-reactant, etchant, by-product or radical that it may meet. Such reactions run where doses overlap, and are only analogues of those on a surface. The reaction was listed by rule, so the same pair may react faster in another way, and its molecules may never have been made. Each is taken as a monomer, though some, such as BH3 and many of Al's, dimerise. Formulas show which atoms are joined, and no multiple bonds.", "method": {"program": "PySCF 2.15.1, in Gaussian basis sets with density fitting. Elements beyond Kr have scalar-relativistic core potentials, and lighter ones no relativity.", "search": "The learned potential OrbMol-v2 searched each molecule's shapes, conformers and spins. It sought the path from random guesses with the bonds half made, and by drawing the free molecules together, and followed each saddle down on both sides. Isomers of one complex are taken to interconvert freely.", "structures": "The lowest few forms of each molecule and the lowest path's saddles were relaxed in ωB97X-D3(BJ), in def2-TZVP with def2-SVP on C and H. So were that path's intermediates, and the reactants' complex and the deepest one where the potential binds them by over 34 kJ/mol, in one whole spin. That functional also gave the harmonic vibrations (by finite differences), the dipoles, the Mayer bond orders and the Hirshfeld charges, whose free atoms are spherical, spin-restricted Hartree–Fock ones.", "energies": "Single points on those structures in def2-TZVPD, with no counterpoise correction. ωB97M-V is the main method, and each molecule has the spin that is lowest in it. Open shells are unrestricted, and so is a singlet saddle, pair's complex or molecule with a partly filled d shell, where ωB97X-D3(BJ) finds that lower. Those states were tested for stability only in that functional, from which the others start. The d⁰ molecules of Cr, Ru and Os were tested too, unless a doubt says otherwise, but are taken as open shells only where all four functionals prefer that by 8 kJ/mol or more, since exact exchange favours it. Other singlet molecules are restricted and untested. r²SCAN has no exact exchange, and usually puts barriers too low. Spin–orbit coupling is left out, but for the levels of free O, OH and halogen atoms, which are from separate first-order PBE0 runs in our DFT code.", "CCSD(T)": "On restricted Hartree–Fock orbitals with a frozen core, in def2-TZVPP, plus MP2's change on going to def2-QZVPP. It isn't extrapolated to a complete basis. Transition metals' outer s and p shells, and the d shells of Ga to Br and In to I, are correlated in these valence bases with no counterpoise correction, which overbinds their saddles and complexes (by up to 26 kJ/mol, or 39%, in a few tests in MP2).", "thermal_terms": "Ideal gases at 1 bar, of rigid rotors with unscaled harmonic vibrations, each in one conformer. The entropy of modes under about 100 cm⁻¹ is damped by Grimme's formula. All the methods share these terms.", "rates": "Transition-state theory from the free reactants over each saddle, with Eckart's tunnelling. That is in series with their meeting, as hard spheres 5 Å across, and with the products' parting, by detailed balance with such a meeting (or for a single product, with its falling apart at kT/h). They're forward rates, in the limit of high pressure, with any complex in a steady state. An error of 10 kJ/mol changes one eightfold at 300 °C. The shared entropies' error can be tenfold too, and isn't in the spread."}, "known_errors": ["Against measurements on small molecules, ωB97M-V missed three of our five marks. Its reaction enthalpies are off by 7 kJ/mol on average (8%) in 27 cases with no transition metal, which passed, and by 20 (24%) in 14 with one, which missed. Its 16 rates of abstraction are off threefold on average, which passed. Its 12 other rates are off twentyfold, and their changes between like cases by 106%, which missed. The worst are its only two of transition metals: Ti(NMe2)4 with NH3 is ten million times too slow, for no known reason, and Fe(CO)4 with H2, which changes spin, 20,000 times too fast. Its 20 activation energies are off by 7 kJ/mol (42%), which missed. In that order CCSD(T), which lacks that Ti case, is off by 6%, 16%, elevenfold, eightfold and 21%. Four more cases have no calculated rate. Nearly all the rates are of silanes and germanes, and none is of Mo, W, Ru, Rh or Ir, nor of an exchange between centres, a silylation, an addition to an oxo or a transfer of O.", "In 47 random cases with a rate, most of them small, a separate search from other random starts gave one over ten times higher in 1 (2%), by 300,000 times, and over ten times lower in 2.", "DFT refines only the potential's lowest saddle for a stage, unless that fails. "], "molecules": {"AlH(CH3)2": {"spin": "singlet", "reacting_bonds": ["Al–C 1.95 Å, order 1.06"], "charges_e": ["Al +0.55"], "dipole_D": 0.75, "symmetry_number": 2}, "AlH3": {"spin": "singlet", "reacting_bonds": ["Al–H 1.59 Å, order 0.95"], "charges_e": ["Al +0.49"], "dipole_D": 0.0, "symmetry_number": 6}, "AlH2(CH3)": {"spin": "singlet", "reacting_bonds": ["Al–H 1.59 Å, order 0.95", "Al–C 1.95 Å, order 1.07"], "charges_e": ["Al +0.52"], "dipole_D": 0.82, "symmetry_number": 2}}, "reaction_enthalpy_at_298_K_kJ_mol": {"ωB97M-V": -0.1, "PW6B95-D3(BJ)": -0.4, "PBE0-D3(BJ)": -0.3, "r²SCAN-D4": -0.4, "CCSD(T)": 0.3, "range": "0.7 kJ/mol, of values near zero", "signs": "too near zero to tell"}, "of_which_zero_point_kJ_mol": 1.0, "reaction_entropy_at_298_K_J_mol_K": 15.9, "ωB97M-V_reaction_free_energy_at_1_bar_kJ_mol": {"100 °C": -6.0, "200 °C": -7.6, "300 °C": -9.2, "400 °C": -10.8}, "paths": [{"whole_spin": "singlet", "tries": 64, "path": "The lowest found. A lower one may exist.", "stages": [{"no_barrier": "On the potential the free reactants can fall together into the products' complex with no barrier. ωB97X-D3(BJ) single points at 18 places on that approach, from +1 to -151 kJ/mol over those molecules in their lowest spins, show none over 4 kJ/mol, though one between two of them wouldn't show, and that functional and basis tend to bind more than ωB97M-V does."}], "lowest_complexes_found": [{"what": "the reactants' complex", "enthalpy_over_the_free_reactants_at_298_K_kJ_mol": {"ωB97M-V": -140.9, "PW6B95-D3(BJ)": -151.7, "PBE0-D3(BJ)": -154.8, "r²SCAN-D4": -157.7, "range": "16.8 kJ/mol, 11% of their mean size", "signs": "agree"}, "entropy_at_298_K_J_mol_K": -158.5, "parting": ["Al–C 1.95 Å, order 1.10", "Al–H 1.72 Å, order 0.50"], "forming": ["Al–H 1.76 Å, order 0.44", "Al–C 3.85 Å, order 0.00"], "other_bonds_between_the_two": ["Al–Al 2.59 Å, order 0.34", "H–Al 1.72 Å, order 0.50"], "charge_on_the_first_reactants_atoms_e": 0.04}, {"what": "the products' complex", "enthalpy_over_the_free_reactants_at_298_K_kJ_mol": {"ωB97M-V": -140.1, "PW6B95-D3(BJ)": -151.1, "PBE0-D3(BJ)": -154.2, "r²SCAN-D4": -157.0, "range": "16.9 kJ/mol, 11% of their mean size", "signs": "agree"}, "entropy_at_298_K_J_mol_K": -160.5, "parting": ["Al–C 3.90 Å, order 0.00", "Al–H 3.54 Å, order 0.00"], "forming": ["Al–H 1.58 Å, order 0.96", "Al–C 1.94 Å, order 1.11"], "other_bonds_between_the_two": ["Al–Al 2.59 Å, order 0.35", "Al–H 1.74 Å, order 0.47", "H–Al 1.74 Å, order 0.47"], "charge_on_the_first_reactants_atoms_e": 0.0}]}], "rates": {"no_saddle": "The methods enter only by the reaction's free energy, so their agreement says nothing of the rate's error.", "°C": [100, 200, 300, 400], "log10_rate_constant_cm3_per_molecule_and_s": {"hard spheres": [-9.4, -9.4, -9.3, -9.3]}, "ωB97M-V_log10_chance_per_collision": [-0.1, -0.1, -0.1, -0.1], "ωB97M-V_limited_at_300_°C_by": "the reactants' meeting, so this is only a ceiling, and the need to line up can make the real rate far lower"}, "doubts": ["Some of these results are doubtful; see the notes after them."], "notes_on_the_results": {"doubts": ["At 100 °C and 1 bar a complex's free energy in ωB97M-V is 76 kJ/mol under both the free reactants' and the products'. So once collisions have cooled it the pair can be held there, and the products may come far more slowly than this rate, which counts only free reactants."]}, "run_times": ["search over shapes, conformers and spins, with the learned potential OrbMol-v2, 3 runs (4 to 10 atoms): 13 to 23 s each on 4 vCPUs (AMD EPYC, Intel Xeon).", "ωB97X-D3(BJ) relaxations and vibrations, and single points in four functionals, in PySCF, 3 runs (4 to 10 atoms): 15 to 106 s each on 4 vCPUs (AMD EPYC).", "search for a reaction's path, with the learned potential OrbMol-v2 (14 atoms): 284 s on 16 vCPUs (AMD EPYC).", "ωB97X-D3(BJ) single points along a path, in PySCF (14 atoms): 116 s on 8 vCPUs (Intel Xeon).", "ωB97X-D3(BJ) relaxation of a complex, its vibrations, and single points in four functionals, in PySCF, 2 runs (14 atoms): 256 to 269 s each on 8 vCPUs (AMD EPYC).", "CCSD(T) in a triple-zeta basis, and MP2 in that and a quadruple-zeta one, in PySCF, 3 runs (4 to 10 atoms): 7 to 158 s each on 4 vCPUs (AMD EPYC)."]}